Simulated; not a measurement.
{"film": "amorphous In–Zn oxide (In:Zn = 1:3)", "defect": "one F in place of an O", "series": "F atoms in place of O in amorphous In–Zn oxide (In:Zn = 1:3), from site to site", "method": "Plane-wave PAW DFT in our DFT code, at the one k-point (¼, ¼, ¼) and at the film's own fixed lattice. r²SCAN found the structures, with the middle of a smooth cutoff at 330 eV in the searches and then at 540 eV. HSE06, DD-PBE0 and HISS are single points at those structures, at 510 eV. DD-PBE0 has 1/ε∞ = 0.252 of exact exchange, by the film's calculated ε∞, and HISS is a double range-separated hybrid. An even number of electrons was relaxed without spin, and then tested for a lower magnetic state in r²SCAN, but not in the hybrids. \"HSE06, relaxed\" is no single point, but has each structure converged again in HSE06. At each charge DFT relaxed starting structures about the site. Where a first round of those gave a form of the wanted sort, with an even number of electrons, a learned potential proposed more. The lowest form of that sort was taken, which needn't be the lowest in the cell. Where hops were searched, it then settled, step by step, into any lower minimum that it reaches with its charge kept, either over less than 0.2 eV or, if that minimum is no hop away, by a way no higher than its lowest hop. The film wasn't annealed about it. At +1 it's the ion F⁻ at the chosen O's site, or within 2.5 Å of it. At −1, r²SCAN searched for a form that traps two further electrons on metals, of which one lies within 4.2 Å of that site or of the ion. Where there is none, or the level (+1/−1) lies over the conduction edge, it's a shallow donor as far as this search shows, and any such trap is at most metastable. Its starts had the ion at or beside its site, so that form and level are for an ion that has had no time to diffuse away. Parting into a neutral vacancy and a distant ion is often lower, and is estimated apart, where both were calculated. That adds the vacancy's formation energy to that of the added ion that is its cell's lowest in r²SCAN, with no interaction or barrier. Charge 0 wasn't searched, since all three traps of one electron that we tested gave it to the band in a larger cell. A hop moves the defect by over 1.5 Å, or changes which anions are bonded to each other. It keeps its charge all the way, and in r²SCAN has a barrier back of at least 0.15 eV. Ways on which the charge leaves for a band weren't aimed at, and don't count. A move of under 2.5 Å counts only if the ion both loses a metal and gains one. Changing places with an O was hardly searched. A hop may only cross the void that it's in, and leaving that can take several times as much, so the lowest doesn't show how mobile it is. Its hops were aimed at places between the film's atoms. Most leave its own site vacant, though an O may move in. Those by way of a second vacancy, which may be far lower, weren't searched. A hop's barrier is r²SCAN's highest saddle over the start, with no zero-point energy or correction for images. Where it has several, those within 0.1 eV of that one were tested too, and some lower ones, as where its prefactor is large. Its rate adds the waiting time over any of them that lengthens the wait by a quarter or more in some method. An untested one may still be the slowest. A rate is along that one way, and counts no time in any minimum but the start. A hop's end may fall further. A single hop may be undone, so these aren't the activation energies of diffusion. Climbing-image nudged elastic bands (NEBs) ran towards the likeliest neighbouring minima. A saddle was sought at each hump, and any that converged was relaxed down both sides, until saddles, or NEBs with no hump, joined the two ends, or a few rounds had run. The lowest hops found are given, with each sort of end in turn. Rates are from harmonic transition-state theory with quantum modes and no thermal expansion, times Skodje and Truhlar's tunnelling factor for a parabolic barrier. A prefactor is one saddle's rate divided by exp(−barrier/kT), so it includes the zero-point energy, which the barrier leaves out. Every method's rate has r²SCAN's prefactor, in which any other mode within 15 cm⁻¹ of zero counts as 15. The modes are the whole cell's, at the lower cutoff. Structures and charges are r²SCAN's. A way that was still unjoined after a few rounds of NEBs was dropped, unless those put it under every joined hop, in which case more were run. In, Ga and Zn count as bonded to O, F or N within 2.65, 2.35 and 2.5 Å, and to Cl within 0.35 more. Two anions are bonded within 2.1 Å, or 2.3 with Cl. A metal's count of O leaves out an added O₂. Its bond to O is broken or made if it passes that length by 0.15 Å on both sides.", "film's_making": "The film is modelled by 7 cubic, periodic and stoichiometric cells of 153 atoms, with no surface and no hydrogen of their own. A learned potential cooled each from a melt, at 30 K/ps from 1,900 to 700 K, at no pressure. Most compositions were cooled more slowly, but those like this one then tend to crystallise. 3 more of this film's cells were dropped for beginning to crystallise. r²SCAN relaxed the cells to zero pressure, though a cube keeps a shear stress of about 1 GPa, and aged them: it put a vacancy (neutral, and +2) or a proton at each O, or a hydride beside each metal atom, relaxed, undid that and relaxed again, and kept any form that was over 0.04 eV lower with no O–O or metal–metal bond. A wider search can still find lower ones. A sputtered or ALD film isn't made so, and its structure may differ.", "known_errors": "At 14 sites of seven such defects in two compositions, r²SCAN's search was repeated with about twice the starts and paths. Two, of F and Cl in an O's place, found lower starts and hadn't ended. Of the others' 14 lowest barriers, eight stayed within 0.05 eV, and six fell, by 3 to 23%, so a lower hop is often missed. Converged again in cells four times as large, in r²SCAN at the lower cutoff, 13 barriers moved by 0.06 eV (root mean square; 4% of their mean), and one of them by about 20%. Another, which moves 26 atoms, didn't converge there. At the same structures, 94 r²SCAN barriers, none of them O₂'s, differed in VASP by 0.05 eV (root mean square; 4% of their mean), and the oxide ion's by 9%. Against the RPA at the same structures, 131 barriers of F, Cl, N₂ and the oxide ion differed by 8% in r²SCAN, 4% in HSE06, 5% in DD-PBE0 and 14% in HISS (root mean squares, over their mean of 1.3 eV). These defects' prefactors weren't tested, and nor was the harmonic approximation.", "lab_check": "We know of no measured barrier or rate that is surely this defect's, so these values are unchecked.", "cell": {"atoms": "In18 Zn54 O81", "side_Å": 12.27, "film's_density_g/cm³": 6.03}, "site": "cell 2, site 130 (InZn3), an O that was chosen at random, apart from its cell's others", "charges": [{"charge": "+1", "start": {"it_is": "a fluoride ion", "its_anions": [{"atom": "F", "its_metals_(and_how_many_O_each_has)": "Zn at 2.01 Å (3 O), In at 2.13 Å (4 O), Zn at 2.17 Å (5 O)", "Bader_charge_e": -0.79}]}, "search": "36 relaxations at neighbouring places, 41 NEBs and 36 saddles, some of which may be the same", "hops": [{"hop": "F changes places with an O", "its_move_Å": 3.36, "its_metals": {"kept": "Zn", "lost": "InZn", "gained": "InZn"}, "from_its_site_at_the_start_and_the_end_Å": [0.6, 3.1], "an_O_ends_within_1_Å_of_where_it_was": true, "saddles_on_the_way": 4, "film's_change": {"furthest_move": "F by 3.36 Å", "move_over_0.5_Å": "1 F, 4 O, 3 Zn and 1 In", "bonds_broken": "6 Zn–O", "bonds_made": "2 In–O and 5 Zn–O"}, "saddle": {"its_unstable_mode_moves_most": "F", "its_anions": [{"atom": "F", "its_metals_(and_how_many_O_each_has)": "Zn at 2.09 Å (4 O), Zn at 2.15 Å (4 O), In at 2.20 Å (5 O)", "Bader_charge_e": -0.8}], "atoms_within_3.5_Å_of_the_moving_F_xyz": "F 0.00 0.00 0.00; Zn -1.55 -1.00 0.97; Zn 2.00 0.59 0.56; In 0.33 -1.28 -1.76; O 1.91 0.51 -1.38; O -0.59 -2.35 -0.17; O -2.02 1.09 0.87; Zn -0.67 1.35 2.27; O 1.21 1.74 1.84; In -1.73 2.09 -0.92; O 0.17 2.96 -0.51; Zn 1.08 2.07 -2.19; O -1.30 -0.51 2.93; O -0.91 1.55 -2.79", "imaginary_wavenumber_cm⁻¹": 102}, "end": {"it_is": "a fluoride ion", "its_anions": [{"atom": "F", "its_metals_(and_how_many_O_each_has)": "Zn at 2.04 Å (3 O), Zn at 2.39 Å (4 O), In at 2.49 Å (5 O)", "Bader_charge_e": -0.81}]}, "end_over_the_start_eV": {"r²SCAN": -0.58, "HSE06": -0.6, "DD-PBE0": -0.6, "HISS": -0.65, "HSE06, relaxed": -0.6}, "barrier_eV": {"r²SCAN": 1.85, "HSE06": 1.96, "DD-PBE0": 1.96, "HISS": 2.06, "HSE06, relaxed": 1.96}, "barrier's_range_across_methods": {"eV": 0.22, "percent_of_their_mean": 11}, "zero-point_change_eV": 0.0, "rates": {"100 °C": {"prefactor_THz": 4.7, "log10_of_the_rate_per_second": {"r²SCAN": -12.3, "HSE06": -13.8, "DD-PBE0": -13.8, "HISS": -15.2, "HSE06, relaxed": -13.8}, "range_in_decades": 3.0}, "250 °C": {"prefactor_THz": 5.0, "log10_of_the_rate_per_second": {"r²SCAN": -5.1, "HSE06": -6.2, "DD-PBE0": -6.2, "HISS": -7.2, "HSE06, relaxed": -6.2}, "range_in_decades": 2.1}, "400 °C": {"prefactor_THz": 5.1, "log10_of_the_rate_per_second": {"r²SCAN": -1.1, "HSE06": -2.0, "DD-PBE0": -2.0, "HISS": -2.7, "HSE06, relaxed": -2.0}, "range_in_decades": 1.6}}}], "barriers_of_the_other_hops_that_were_found,_in_r²SCAN_at_the_lower_cutoff_eV": [2.36, 2.46, 2.48, 2.51, 3.23], "notes": ["While its hops were searched, it settled 0.29 eV under the first search's lowest form, in r²SCAN, and they start from there.", "r²SCAN's search also met a minimum 0.58 eV under the start, with the defect 3.4 Å away and 9 of the atoms moved by over 0.5 Å."]}], "note_on_the_runs": "A run of rough relaxations has up to four, with the time of all and the steps of the longest.", "run_times": ["rough r²SCAN relaxations of a search, in our DFT code, 10 runs (153 atoms): 256 to 930 s each on 4 vCPUs (AMD EPYC, Intel Xeon).", "rough r²SCAN bands, with their saddles and descents, in our DFT code, 41 runs (153 atoms): 134 to 5,699 s each on 4 vCPUs (AMD EPYC, Intel Xeon).", "r²SCAN saddle search and single point, in our DFT code (153 atoms): 424 s on 8 vCPUs (Intel Xeon).", "single points in HSE06, DD-PBE0, HISS, with the search for lower states, in our DFT code, 2 runs (153 atoms): 35 to 36 s each on one H100.", "HSE06 saddle search and single point, in our DFT code (153 atoms): 24 s on one H100.", "r²SCAN relaxation and single point, in our DFT code (153 atoms): 372 s on 8 vCPUs (Intel Xeon).", "HSE06 relaxation and single point, in our DFT code (153 atoms): 29 s on one H100.", "the whole cell's rough r²SCAN force constants, by finite differences, in our DFT code, 2 runs (153 atoms): 148 to 151 s each on one H100."]}